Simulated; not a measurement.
{"formula": "Ni8RhSe8", "space_group": "Fm-3m", "property": "orbital make-up of the electronic states", "method": {"name": "r²SCAN, with Löwdin's projections of the states", "program": "our DFT code", "known_error": "In our tests on 61 crystals, our DFT code and VASP agreed within 0.05 eV on a centre and 1 point on a share nine times in ten, but another choice of orbitals often changes a share by 10 to 60% of itself, and typically moves a centre by 0.1 eV, or by 0.3 for an early metal's d and 0.7 for a metal's p."}, "notes": ["Our DFT code projects the states on free atoms' orbitals, made orthogonal by Löwdin's method, and our own script averages over energy, so counts and shares are approximate.", "A shell's centre is the mean energy of the middle 80% of its filled states, over all its element's atoms, and its marks are the means around their 10% and 90% points. Its count includes its share of the bonds, so a formally empty shell has one too.", "Energies are from the Fermi level, and states are counted down to −12 eV, or −17 for Se 4p. A shell may have gaps between its marks, so its centre is a mean and needn't be a level. Weight in a distant band can pull a mark far out, and the centre too.", "Densities of states are of both spins, and are converged to about 5%, except beside narrow peaks and in dips. Those at the Fermi level are averaged over about 0.1 eV, so beside a steep edge they take in its tail.", "The rest of the states lies in shells that aren't named, such as most elements' outer s, or in no orbital, as between the atoms. Most metals' empty p shells aren't projected on, so their neighbours' counts and shares take in part of that weight.", "These states are calculated without spin–orbit coupling, which would split Se 4p."], "caution": "The crystal's structure or ground state is in some doubt; see the notes after the results.", "structure": {"cell": {"a": 10.498}, "sites": [["Ni", "32f", 0.3762, 0.3762, 0.3762], ["Rh", "4a", 0, 0, 0], ["Se", "8c", 0.25, 0.25, 0.25], ["Se", "24e", 0.2408, 0, 0]], "relaxed_in": "r²SCAN", "starting_structure": "a guess, made by putting other elements into another crystal's structure, and relaxing or resizing it with learned potentials"}, "values": {"filled_shells": {"Ni 3d": {"electrons_per_atom": 8.8, "centre_eV": -2.3, "lower_mark_eV": -4.5, "upper_mark_eV": -1.0}, "Rh 4d": {"electrons_per_atom": 8.1, "centre_eV": -3.15, "lower_mark_eV": -6.1, "upper_mark_eV": -1.7}, "Se 4p": {"electrons_per_atom": 4.5, "centre_eV": -4.89, "lower_mark_eV": -6.7, "upper_mark_eV": -1.7}}, "states_at_the_fermi_level_per_eV_per_atom": 0.82, "mean_states_per_eV_per_atom_in_ranges_from_the_fermi_level": {"−1.5 to 0 eV": 0.74, "−0.3 to 0 eV": 0.69, "0 to 0.3 eV": 1.03, "0 to 1.5 eV": 0.64}, "shares_at_the_fermi_level_percent": {"Ni 3d": 54, "Se 4p": 35, "Rh 4d": 6, "the rest": 6}, "states_at_the_fermi_level_per_eV_per_atom_of_its_element": {"Ni 3d": 0.94, "Rh 4d": 0.79, "Se 4p": 0.6}}, "ground_state": {"method": "r²SCAN", "program": "our DFT code", "energy_above_hull_meV_per_atom": 8, "magnetic_order": "ferromagnetic", "kind_of_order_is_decided_in_this_method": false}, "notes_on_the_results": {"notes": ["Within 1.5 eV of the Fermi level the density of states, per eV and atom and averaged over about 0.1 eV, is highest (1.76) at the lower end of that range. Within 1.5 eV of the Fermi level it is lowest (0.21) at +1.10 eV.", "The remaining notes are on the crystal's structure and ground state.", "The magnetic order is undecided, since the lowest states are too close to rank with confidence. DFT often gives a metal weak moments that the real one lacks, so this one's may not be real."]}, "run_times": {"this_property": ["Our DFT code, r²SCAN single point with density of states (17 atoms, 6×6×6 k-mesh, 11×11×11 k-mesh for the density of states, spin-polarised): 38 s on 16 vCPUs (AMD EPYC)."]}}